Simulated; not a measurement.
{"formula": "AlCm3TiS7", "space_group": "P6_3", "property": "magnetic ground state among collinear orders", "method": {"name": "r²SCAN", "program": "dft", "known_error": "On compounds of Ce, Yb and the actinides in our tests, it told rightly whether a magnet has a net moment or is an antiferromagnet in 29 of 41, and gave moments to 30 of 43 that have no magnetic order."}, "notes": ["The moments are spins alone, and a site's is that within a sphere whose radius is about 0.4 of its atom's shortest bond.", "The values with spin–orbit coupling rest on a further run, with no atom moved and the spins started along c. All the others leave it out.", "Nearly all the compounds of Cm from which the hull is built are copies of like elements' compounds, so a missing competing phase is likelier than usual."], "caution": "Some of these results are doubtful; see the notes after them.", "values": {"magnetic_order": "ferrimagnetic", "kind_of_order_is_decided_in_this_method": false, "net_moment_μB_per_formula_unit": 5.0, "magnetisation_T": 0.23, "site_moments_μB": {"Cm": [6.65, -6.73], "Ti": -1.19}, "with_spin_orbit": {"sizes_of_spin_moments_μB": {"Cm": 6.51, "Ti": 1.2}, "net_spin_moment_μB_per_formula_unit": 4.84}, "without_it_on_the_same_k_points": {"sizes_of_spin_moments_μB": {"Cm": 6.68, "Ti": 1.19}, "net_spin_moment_μB_per_formula_unit": 5.0}, "list_of_orders": [{"order": "spins opposed in all of the Cm–Ti pairs at 3.40 Å, all at 5.27 Å and 1/3 of the Cm–Cm pairs at 5.61 Å", "energy_meV_per_magnetic_atom": -31}, {"order": "spins opposed in 5/6 of the Cm–Ti pairs at 3.40 Å, 5/6 at 5.27 Å and 2/3 of the Cm–Cm pairs at 5.61 Å", "energy_meV_per_magnetic_atom": -31}, {"order": "spins opposed in 5/6 of the Cm–Ti pairs at 3.40 Å, 5/6 at 5.27 Å and 1/3 of the Cm–Cm pairs at 5.61 Å", "energy_meV_per_magnetic_atom": -30}, {"order": "the ground state's order (spins opposed in 2/3 of the Cm–Ti pairs at 3.40 Å, 2/3 at 5.27 Å and 1/3 of the Cm–Cm pairs at 5.61 Å)", "energy_meV_per_magnetic_atom": -30}, {"order": "Cm opposed to Ti (spins opposed in all of the Cm–Ti pairs at 3.40 Å, all at 5.27 Å and none of the Cm–Cm pairs at 5.61 Å)", "energy_meV_per_magnetic_atom": -30}, {"order": "parallel spins", "energy_meV_per_magnetic_atom": 0}]}, "structure": {"cell": {"a": 9.768, "c": 6.263}, "sites": [["Al", "2b", "1/3", "2/3", 0], ["Cm", "6c", 0.1547, 0.3791, 0.5758], ["Ti", "2a", 0, 0, 0.4094], ["S", "2b", "1/3", "2/3", 0.3571], ["S", "6c", 0.0999, 0.2347, 0.1626], ["S", "6c", 0.0929, 0.5698, 0.8516]], "relaxed_in": "r²SCAN", "starting_structure": "a guess, made by putting other elements into another crystal's structure, with its cell estimated from like compounds, by learned potentials and a fit to DFT's volumes"}, "ground_state": {"method": "r²SCAN", "program": "dft", "energy_above_hull_meV_per_atom": 11}, "notes_on_the_results": {"notes": ["By their coarse meshes of k-points, the list's energies can be several meV off.", "The magnetic order is undecided, since the lowest states are too close to rank with confidence. One of them has opposed spins and no net moment, and the values are for another. Spins are parallel out to 3.13 Å, and opposed in 2/3 of the Cm–Ti pairs at 3.39 Å and in 2/3 at 3.84 Å. The pairs that S bridges at over 140° are Cm–S–Ti at 5.27 Å (154°), 2/3 opposed; Cm–S–Cm at 5.59 Å (153°), 2/3 opposed; and Cm–S–Cm at 5.63 Å (147°), all parallel.", "No state is clearly lower than this one, of those found from 32 collinear starts. The list's distances and energies, per Cm or Ti atom, are from rougher runs with fewer k-points, on the structure relaxed from parallel spins. With the two compared states relaxed and with the full k-points, this state lies 36 meV per Cm or Ti atom below parallel spins. The order that is lowest in the list has no final run to set against this one, so the pattern of the opposed spins is in doubt. The list leaves out further states, from −26 up.", "This order drops a symmetry axis through the Ti ions, whose partly filled d level can then take a filling of its orbitals that parallel spins may have missed. So its difference from parallel spins may not be a coupling of the spins, and the order is in doubt.", "In its magnetic order, a distortion strains the crystal by up to 0.5% and shifts atoms by up to 0.05 Å, which is averaged out in the structure that is given. Before that averaging, 1/3 of Cm has 7 S at 2.82 to 3.04 Å, 1/3 has 7 S at 2.81 to 3.08 Å and 1/3 has 7 S at 2.80 to 3.03 Å.", "Calculated moments can open a gap as narrow as this crystal's in one that is really a metal, as r²SCAN's do in TaSe₂, though a real gap may also be wider."]}}